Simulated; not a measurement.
{"film": "amorphous In–Ga–Zn oxide (In:Ga:Zn = 5:1:6)", "defect": "one H in an oxygen vacancy", "series": "Single H atoms in oxygen vacancies in amorphous In–Ga–Zn oxide (In:Ga:Zn = 5:1:6), from site to site", "method": "Plane-wave PAW DFT in our DFT code, at the one k-point (¼, ¼, ¼) and at the film's own fixed lattice. r²SCAN found the structures, with the middle of a smooth cutoff at 330 eV in the searches and then at 540 eV. HSE06, DD-PBE0 and HISS are single points at those structures, at 510 eV. DD-PBE0 has 1/ε∞ = 0.256 of exact exchange, by the film's calculated ε∞, and HISS is a double range-separated hybrid. An even number of electrons was relaxed without spin, and then tested for a lower magnetic state in r²SCAN, but in the hybrids only at saddles with a narrow gap. \"HSE06, relaxed\" is no single point, but has each structure converged again in HSE06. At each charge DFT relaxed starting structures about the site, and for a full shell that stayed there a learned potential proposed more. The lowest form at the site was taken, which needn't be the lowest in the cell. Where hops were searched, it then settled, step by step, into any lower minimum that it reaches with its electrons kept, either over less than 0.2 eV or, if that minimum is no hop away, by a way no higher than its lowest hop. Values are for the settled form unless they say otherwise. Only forms with the H on metal were searched, and a hydroxyl beside trapped electrons may lie lower. Further electrons count as the defect's if a metal within 4.2 Å of the H has a good share of them, so their trap may be a new bond beside it. Some starts at −1 moved metals or an O by 1 to 3 Å to make room for one, and how fast such a form arises is unknown. The learned potential followed up only the first round of those starts, and only where that gave a new or lower form. A hop moves an O or H by over 1.5 Å to another site, or changes what an H is bonded to. It keeps any trapped electrons at every minimum and saddle on its way, and in r²SCAN has a barrier back of at least 0.15 eV. Its barrier is r²SCAN's highest saddle over the start, with no zero-point energy or correction for images. Where it has several, those within 0.1 eV of that one were tested too, and some lower ones, as where its prefactor is large. Its rate adds the waiting time over any of them that lengthens the wait by a quarter or more in some method. An untested one may still be the slowest. A rate is along that one way, and counts no time in any minimum but the start. A hop's end may fall further. A single hop may be undone, so these aren't the activation energies of diffusion. Climbing-image nudged elastic bands (NEBs) ran towards the likeliest neighbouring minima. A saddle was sought at each hump, and any that converged was relaxed down both sides, until saddles, or NEBs with no hump, joined the two ends, or a few rounds had run. The lowest hops found are given, with each sort of end in turn. Rates are from harmonic transition-state theory with quantum modes and no thermal expansion, times Skodje and Truhlar's tunnelling factor for a parabolic barrier. A prefactor is one saddle's rate divided by exp(−barrier/kT), so it includes the zero-point energy, which the barrier leaves out. Every method's rate has r²SCAN's prefactor, in which any other mode within 15 cm⁻¹ of zero counts as 15. The modes are the whole cell's, at the lower cutoff. Structures and charges are r²SCAN's. In, Ga and Zn count as bonded to O within 2.65, 2.35 and 2.5 Å, and to H within 2.45, 2.2 and 2.25. A bond to O is broken or made if it passes that by 0.15 Å on both sides. Coordinates are in Å from the O, the vacant site, the H or the middle of two H.", "film's_making": "The film is modelled by 7 cubic, periodic and stoichiometric cells of 162 atoms, with no surface and no hydrogen of their own. A learned potential cooled each from a melt, at 10 K/ps from 1,900 to 700 K, at no pressure. 1 more of this film's cells was dropped for beginning to crystallise. r²SCAN relaxed the cells to zero pressure, though a cube keeps a shear stress of about 1 GPa, and aged them: it put a vacancy (neutral, and +2) or a proton at each O, or a hydride beside each metal atom, relaxed, undid that and relaxed again, and kept any form that was over 0.04 eV lower with no O–O or metal–metal bond. A wider search can still find lower ones. A sputtered or ALD film isn't made so, and its structure may differ.", "known_errors": "At 34 sites r²SCAN's search was repeated with twice the effort and another seed. Of their 50 lowest barriers, 37 stayed within 0.05 eV. The rest moved by a median of 24%, and three several-fold, mostly as the defect began in another form. At the full cutoff and with opposite finite differences, 12 hops' r²SCAN prefactors moved by 0.08 of a decade (root mean square; 20%), but the harmonic approximation itself wasn't tested. Converged again in cells eight times as large, in r²SCAN at the lower cutoff, 61 barriers moved by 0.10 eV (root mean square; 12% of their mean), and most where the defect rearranges the film widely. Nine more had saddles whose filled level lay over r²SCAN's conduction edge or within 0.3 eV of it, and at least four of those ionised. Even with their electrons kept at the defect, the nine fell by 25% on average (17% in HSE06 at those structures), and two by over 75%. At the same structures, 31 r²SCAN barriers differed in VASP by 0.05 eV (root mean square; 6%). Against the RPA at the same structures, 36 barriers of defects with H were on average 12% lower in r²SCAN, and 7 to 8% in HSE06 and DD-PBE0, while HISS's scattered by 12%. For 24 of bare vacancies, the root mean square difference was 5% in HSE06 and DD-PBE0, 10% in r²SCAN and 14% in HISS.", "lab_check": "We found no measured barrier or rate that is known to be this defect's, so these values are unchecked. Models of films' anneals and transistors' drift that were built on like calculations have missed their tests against measurements.", "cell": {"atoms": "In30 Ga6 Zn36 O90", "side_Å": 12.66, "film's_density_g/cm³": 6.14}, "site": "cell 1, site 137 (InZn3), an O that was chosen at random, apart from its cell's others", "charges": [{"charge": "+1", "start": {"vacant_O_site_in_the_perfect_film": {"its_metals_(and_how_many_O_each_has)": "Zn at 1.94 Å (5 O), Zn at 1.97 Å (4 O), Zn at 2.03 Å (5 O), In at 2.10 Å (6 O)", "Bader_charge_e": -1.29, "electron's_potential_energy_over_the_mean_at_O_eV": 0.37}, "hydrogen_is": "H on metal", "hydrogen": [{"nearest_O_Å": 2.604, "its_metals": "Zn at 1.64 Å (4 O), In at 1.93 Å (5 O)", "Bader_charge_e": -0.46}]}, "search": "36 relaxations at neighbouring places, 31 NEBs and 40 saddles", "ionising": "It can give electrons to the conduction band, as it becomes a hydroxyl. In r²SCAN the lowest such way found has its top 1.77 eV over the start. That is only an upper bound, and has no rate, since the band lies well over its true edge at this k-point.", "hops": [{"hop": "from H on metal to a hydroxyl", "saddles_on_the_way": 1, "H_moves_Å": [2.81], "film's_change": {"furthest_move": "Zn by 0.73 Å", "move_over_0.5_Å": "1 Zn", "bonds_broken": "1 In–O and 1 Zn–O"}, "saddle": {"its_unstable_mode_moves_most": "H", "hydrogen": [{"nearest_O_Å": 1.505, "its_metals": "Zn at 1.66 Å (3 O), In at 2.16 Å (5 O)", "Bader_charge_e": -0.06}], "atoms_within_3.5_Å_of_the_moving_H_xyz": "H 0.00 0.00 0.00; O 1.38 0.60 -0.13; Zn -0.75 -0.01 1.48; In -1.81 -0.10 -1.17; O -1.06 1.92 -1.29; O 0.36 -1.42 2.24; O -0.46 1.95 1.79; O -0.14 -0.31 -2.71; In 0.95 1.49 -2.12; O 1.04 -2.47 -0.93; Zn 0.19 -2.75 0.78; In 2.66 -1.11 -0.82; Ga -0.80 3.06 0.35; Zn 2.80 1.55 0.83; O -1.99 -2.19 -1.72; Zn -0.11 -2.27 -2.57", "imaginary_wavenumber_cm⁻¹": 1177}, "end": {"hydrogen_is": "a hydroxyl", "hydrogen": [{"nearest_O_Å": 0.989, "next_O_Å": 1.66, "between_those_O_Å": 2.64, "nearest_O's_metals": "Zn at 1.99 Å (4 O), In at 2.25 Å (6 O), In at 2.42 Å (6 O)", "Bader_charge_e": 0.6}], "trapped_electrons": {"of_the_highest_filled_level": "Zn with 3 O has 20% (and gains 0.58 e), In with 5 O has 13% (and gains 0.42 e)", "closest_of_those_metals": "Zn–In at 2.68 Å, against 3.32 in the perfect film"}}, "end_over_the_start_eV": {"r²SCAN": -0.19, "HSE06": -0.22, "DD-PBE0": -0.2, "HISS": -0.05, "HSE06, relaxed": -0.23}, "barrier_eV": {"r²SCAN": 1.1, "HSE06": 1.2, "DD-PBE0": 1.21, "HISS": 1.4, "HSE06, relaxed": 1.19}, "barrier's_range_across_methods": {"eV": 0.3, "percent_of_their_mean": 25}, "zero-point_change_eV": -0.05, "rates": {"100 °C": {"prefactor_THz": 36.0, "log10_of_the_rate_per_second": {"r²SCAN": -1.3, "HSE06": -2.6, "DD-PBE0": -2.8, "HISS": -5.4, "HSE06, relaxed": -2.6}, "range_in_decades": 4.1, "H's_rate_over_D's": 3.2}, "250 °C": {"prefactor_THz": 15.0, "log10_of_the_rate_per_second": {"r²SCAN": 2.6, "HSE06": 1.7, "DD-PBE0": 1.5, "HISS": -0.3, "HSE06, relaxed": 1.7}, "range_in_decades": 2.9, "H's_rate_over_D's": 2.0}, "400 °C": {"prefactor_THz": 11.0, "log10_of_the_rate_per_second": {"r²SCAN": 4.8, "HSE06": 4.1, "DD-PBE0": 4.0, "HISS": 2.6, "HSE06, relaxed": 4.1}, "range_in_decades": 2.3, "H's_rate_over_D's": 1.7}}, "notes": ["At the end, in r²SCAN, the highest filled level lies over the conduction edge or within 0.3 eV of it, so in a larger cell the band may take its electrons."]}, {"hop": "from H on metal to a hydroxyl", "saddles_on_the_way": 2, "H_moves_Å": [3.05], "film's_change": {"furthest_move": "Zn by 1.03 Å", "move_over_0.5_Å": "1 Zn", "bonds_broken": "1 Zn–O", "bonds_made": "1 Zn–O"}, "saddle": {"its_unstable_mode_moves_most": "H", "hydrogen": [{"nearest_O_Å": 1.41, "next_O_Å": 2.81, "between_those_O_Å": 2.75, "nearest_O's_metals": "Zn at 2.01 Å (5 O), In at 2.11 Å (5 O), In at 2.26 Å (5 O)", "its_metals": "Zn at 1.86 Å (3 O), In at 2.03 Å (5 O)", "Bader_charge_e": -0.02}], "atoms_within_3.5_Å_of_the_moving_H_xyz": "H 0.00 0.00 0.00; O -1.21 0.13 -0.71; Zn 1.63 0.21 0.87; In 0.71 0.20 -1.89; Zn -0.95 -0.67 2.29; Zn -1.97 1.92 -0.21; O -1.85 1.12 1.78; O 0.62 0.30 2.73; In -2.28 -1.69 -0.78; O 0.52 -1.91 -2.29; O -1.74 -2.11 1.34; O -0.22 3.17 0.12; O 1.46 2.18 -1.80; O 2.02 2.15 1.29; In -0.12 2.31 2.26; O 2.83 -1.11 1.67", "imaginary_wavenumber_cm⁻¹": 1344}, "end": {"hydrogen_is": "a hydroxyl", "hydrogen": [{"nearest_O_Å": 1.016, "next_O_Å": 1.54, "between_those_O_Å": 2.52, "nearest_O's_metals": "Zn at 2.07 Å (4 O), In at 2.15 Å (5 O), In at 2.39 Å (5 O)", "Bader_charge_e": 0.61}], "trapped_electrons": {"of_the_highest_filled_level": "Zn with 4 O has 17% (and gains 0.40 e), In with 5 O has 17% (and gains 0.53 e)", "closest_of_those_metals": "Zn–In at 2.65 Å, against 3.32 in the perfect film"}}, "end_over_the_start_eV": {"r²SCAN": 0.12, "HSE06": 0.14, "DD-PBE0": 0.17, "HISS": 0.35, "HSE06, relaxed": 0.08}, "barrier_eV": {"r²SCAN": 1.31, "HSE06": 1.41, "DD-PBE0": 1.43, "HISS": 1.66, "HSE06, relaxed": 1.4}, "barrier's_range_across_methods": {"eV": 0.35, "percent_of_their_mean": 25}, "zero-point_change_eV": -0.08, "rates": {"100 °C": {"prefactor_THz": 3500.0, "log10_of_the_rate_per_second": {"r²SCAN": -2.1, "HSE06": -3.5, "DD-PBE0": -3.7, "HISS": -6.9, "HSE06, relaxed": -3.4}, "range_in_decades": 4.8, "H's_rate_over_D's": 4.9}, "250 °C": {"prefactor_THz": 900.0, "log10_of_the_rate_per_second": {"r²SCAN": 2.3, "HSE06": 1.4, "DD-PBE0": 1.2, "HISS": -1.1, "HSE06, relaxed": 1.5}, "range_in_decades": 3.4, "H's_rate_over_D's": 2.4}, "400 °C": {"prefactor_THz": 570.0, "log10_of_the_rate_per_second": {"r²SCAN": 5.0, "HSE06": 4.2, "DD-PBE0": 4.1, "HISS": 2.3, "HSE06, relaxed": 4.3}, "range_in_decades": 2.6, "H's_rate_over_D's": 1.9}}, "notes": ["At the end, in r²SCAN, the highest filled level lies over the conduction edge or within 0.3 eV of it, so in a larger cell the band may take its electrons."]}, {"hop": "from H on metal to a hydroxyl", "saddles_on_the_way": 1, "H_moves_Å": [2.49], "film's_change": {"furthest_move": "Zn by 0.43 Å"}, "saddle": {"its_unstable_mode_moves_most": "H", "hydrogen": [{"nearest_O_Å": 1.486, "its_metals": "Zn at 1.64 Å (3 O), Zn at 2.03 Å (4 O)", "Bader_charge_e": -0.01}], "atoms_within_3.5_Å_of_the_moving_H_xyz": "H 0.00 0.00 0.00; O -0.44 0.27 1.39; Zn 1.43 0.44 -0.67; Zn -1.97 -0.37 0.32; O 2.01 -1.08 0.59; O 1.18 2.26 0.15; In -1.01 2.35 1.06; In -0.34 0.17 -2.78; O -2.24 0.06 -1.69; Zn 1.74 -2.45 -0.82; Zn 0.50 0.24 3.11; O -2.89 1.35 0.61; O -2.74 -2.11 0.23", "imaginary_wavenumber_cm⁻¹": 1285}, "end": {"hydrogen_is": "a hydroxyl", "hydrogen": [{"nearest_O_Å": 0.995, "next_O_Å": 1.66, "between_those_O_Å": 2.64, "nearest_O's_metals": "Zn at 1.98 Å (4 O), Zn at 2.03 Å (4 O), In at 2.35 Å (7 O)", "Bader_charge_e": 0.6}], "trapped_electrons": {"of_the_highest_filled_level": "Zn with 3 O has 17% (and gains 0.49 e), In with 5 O has 12% (and gains 0.40 e)", "closest_of_those_metals": "Zn–In at 2.64 Å, against 3.32 in the perfect film"}}, "end_over_the_start_eV": {"r²SCAN": -0.09, "HSE06": -0.09, "DD-PBE0": -0.05, "HISS": 0.16, "HSE06, relaxed": -0.12}, "barrier_eV": {"r²SCAN": 1.47, "HSE06": 1.65, "DD-PBE0": 1.68, "HISS": 1.94, "HSE06, relaxed": 1.64}, "barrier's_range_across_methods": {"eV": 0.47, "percent_of_their_mean": 28}, "zero-point_change_eV": -0.07, "rates": {"100 °C": {"prefactor_THz": 160.0, "log10_of_the_rate_per_second": {"r²SCAN": -5.7, "HSE06": -8.1, "DD-PBE0": -8.5, "HISS": -12.1, "HSE06, relaxed": -8.0}, "range_in_decades": 6.3, "H's_rate_over_D's": 4.0}, "250 °C": {"prefactor_THz": 52.0, "log10_of_the_rate_per_second": {"r²SCAN": -0.5, "HSE06": -2.2, "DD-PBE0": -2.5, "HISS": -5.0, "HSE06, relaxed": -2.1}, "range_in_decades": 4.5, "H's_rate_over_D's": 2.2}, "400 °C": {"prefactor_THz": 35.0, "log10_of_the_rate_per_second": {"r²SCAN": 2.5, "HSE06": 1.2, "DD-PBE0": 1.0, "HISS": -1.0, "HSE06, relaxed": 1.2}, "range_in_decades": 3.5, "H's_rate_over_D's": 1.8}}, "notes": ["At the end, in r²SCAN, the highest filled level lies over the conduction edge or within 0.3 eV of it, so in a larger cell the band may take its electrons."]}]}], "note_on_the_runs": "A run of rough relaxations has up to four, with the time of all and the steps of the longest.", "run_times": ["rough r²SCAN relaxations of a search, in our DFT code, 9 runs (162 atoms): 350 to 572 s each on 8 vCPUs (AMD EPYC).", "rough r²SCAN bands, with their saddles and descents, in our DFT code, 31 runs (162 atoms): 127 to 2,178 s each on 8 vCPUs (AMD EPYC, Intel Xeon).", "r²SCAN saddle search and single point, in our DFT code, 4 runs (162 atoms): 236 to 360 s each on 8 vCPUs (AMD EPYC).", "single points in HSE06, DD-PBE0, HISS, with the search for lower states, in our DFT code, 6 runs (162 atoms): 40 to 132 s each on one H200.", "HSE06 saddle search and single point, in our DFT code, 3 runs (162 atoms): 26 to 39 s each on one H200.", "r²SCAN relaxation and single point, in our DFT code, 3 runs (162 atoms): 242 to 285 s each on 8 vCPUs (AMD EPYC).", "HSE06 relaxation and single point, in our DFT code, 3 runs (162 atoms): 22 to 29 s each on one H200.", "the whole cell's rough r²SCAN force constants, by finite differences, in our DFT code, 4 runs (162 atoms): 164 to 214 s each on one H200."]}